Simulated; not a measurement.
{"formula": "TlBa3RhO6", "space_group": "R-3c", "property": "effective masses", "method": {"name": "r²SCAN without spin–orbit coupling or phonons, as the bare bands' conductivity masses, averaged over each edge's carriers at 300 K", "program": "The DFT code and BoltzTraP2 26.3.1"}, "notes": ["A carrier's mass is the harmonic mean over directions.", "The distance to the next band is the least at one k-point, among the states within 0.1 eV of the edge.", "Coordinates of k are in the reciprocal axes of the conventional cell."], "caution": "Some of these results are doubtful; see the notes after them.", "values": {"electron_mass_mₑ": 0.62, "electron_masses_by_direction_mₑ": {"in the ab plane": 0.69, "along c": 0.51}, "electron_density_of_states_mass_mₑ": 0.6, "effective_density_of_conduction_states_at_300_K_per_cm3": 1.2e+19, "conduction_bottom_at": "Γ", "distance_to_the_next_conduction_band_eV": 0.45, "hole_mass_mₑ": 3.4, "hole_masses_by_direction_mₑ": {"in the ab plane": 9.7, "along c": 1.5}, "hole_density_of_states_mass_mₑ": 7.4, "effective_density_of_valence_states_at_300_K_per_cm3": 5e+20, "valence_top_at": "zone-boundary point k = (0.5, 0.5, 0)", "distance_to_the_next_valence_band_eV": 0.0}, "structure": {"cell": {"a": 10.121, "c": 12.05}, "sites": [["Tl", "6a", 0, 0, 0.25], ["Ba", "18e", 0.3651, 0, 0.25], ["Rh", "6b", 0, 0, 0], ["O", "36f", 0.0166, 0.1665, 0.3916]], "relaxed_in": "r²SCAN", "starting_structure": "a guess, made by putting other elements into another crystal's structure, and relaxing or resizing it with learned potentials"}, "ground_state": {"method": "r²SCAN", "program": "dft", "energy_above_hull_meV_per_atom": 0, "magnetic_order": "none"}, "notes_on_the_results": {"notes": ["The gap of these bands, 0.99 eV, is well under HSE06's with spin–orbit coupling, 1.99, but HSE06 can overstate the gaps of such compounds, so either may be the nearer.", "The remaining notes are on the crystal's structure and ground state.", "In our tests on compounds of Rh, Ir, Pd, Pt or Au with oxygen or a halogen, so narrow a gap in r²SCAN was typically 45 to 65% narrower than HSE06's, which may itself be too wide."], "on_the_method": {"known_error": "We have no test on bands as narrow as its holes', whose masses depend strongly on the functional, and whose real carriers often hop as small polarons."}}, "run_times": {"this_property": ["r²SCAN single point with band energies, 5 runs (22 atoms, 80 k-points): from 17 s (bands at 259 k-points) to 59 s (bands at 320 k-points) on 16 vCPUs, summing to 3.2 min.", "BoltzTraP2, band interpolation and Boltzmann transport (22 atoms, 6 bands, 417 irreducible k-points): 3 s on 4 vCPUs (AMD EPYC).", "Together these used 52 vCPU-minutes."]}}